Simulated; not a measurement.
{"material": "Pm-3m HfRu(100) on R-3m AgInO₂(01-12)", "family": "metals on semiconductors and insulators", "design": {"substrate": "AgInO2", "film": "HfRu", "fit": 1}, "method": "One abrupt interface between two stoichiometric slabs in vacuum, at 0 K, with the film strained to the substrate. Indices are on the axes of each space group's standard setting. Each crystal was relaxed beforehand in r²SCAN+rVV10 in VASP. The learned potential PET-MAD ranked its faces and endings, and with D3 chose the arrangement, and but for magnetic metals and some other magnets set the film's thinning and inner displacements and each slab's far face, which DFT holds as they are. r²SCAN+rVV10 in our DFT code (PAW, 480 eV, dipole correction) relaxed up to 6 Å on each side of the interface, and the same atoms of each slab alone, for up to three pairs of endings. The values are those of the pair with the highest work of separation less the cost of its two cuts, which is the potential's less what the bare slabs gain in DFT. Band edges are those of the unstrained bulk crystals in HSE06, plus any spin–orbit shift from r²SCAN in VASP, lined up by the atoms' potentials in each slab's middle, and followed to the interface along any field there.", "check_against_measurements": {"summary": "The barriers were compared with published measurements on 249 pairs, whatever face was measured and with a pair's two barriers related by its measured gap, and were 0.45 eV off for electrons and 0.53 for holes (root mean square), with the largest misses on wide gaps. Their differences between two substrates under one metal beat predicting none, though for electrons only narrowly without the gaps of over 5 eV, but those between two metals on one substrate didn't: they were 0.44 eV off against 0.38, though 70% of those measured at 0.2 eV or more had the right sign. The works were compared with those of 62 pairs, mostly from liquid drops on ceramics or glass and then raised by 28% (the median by which the solid metals' calculated surface energies exceed their liquids' measured surface tensions), and were 0.76 J/m² too high on average, most of all on nitrides, SiC and diamond, and their differences were worse than predicting none (1.04 against 0.54 J/m²). The dipole is unchecked. Where two metals' barriers were calculated to differ by 0.65 eV or more, the measured difference was typically a third of that, so a ranking of metals is the calculation's, and may not hold in real contacts. The 25 electron barriers that were calculated at 0.6 eV or less, with 1.5 eV or more for holes, were 0.5 eV too low on average. About a fifth of the library was added after this comparison: most of its magnets, ordered alloys and semimetals, every crystal of over 24 atoms, and those with Pr, Nd or a noble gas. Eleven electron barriers with those metals, seven of them Cr's, were then 0.77 eV off, or 0.43 without Cr on BN, which was 2.2 eV too low. Three more were stopped unfinished.", "properties": {"electron barrier": {"bar": "missed, with an error in a change of substrate of 0.63 eV, against a bar of 0.40 and 1.31 for predicting no change", "least_change_taken_as_resolved": "0.65 eV"}, "hole barrier": {"bar": "missed, with an error in a change of substrate of 0.80 eV, against a bar of 0.40 and 1.71 for predicting no change", "least_change_taken_as_resolved": "0.8 eV"}}, "failed": {"a barrier's change between two metals on one substrate": "an error of 0.44 eV, against a bar of 0.40 and 0.38 for predicting no change", "work of separation": "an error in a change of 1.04 J/m², against a bar of 0.45 and 0.54 for predicting no change"}}, "warnings": ["Nothing tests how far the two crystals would react in time, or whether this interface could be grown. Other faces, endings or oxygen contents can give very different values."], "caution": "Some of these results are doubtful; see the notes after them.", "substrate": {"formula": "AgInO2", "space_group": "R-3m", "lattice_lengths_A": [3.275, 3.275, 18.912], "face": "(01-12)", "cells_in_the_ending": 1, "outer_planes_before_relaxing": "O, AgIn at 0.6 Å, O at 1.2 Å, O at 2.7 Å", "on_the_relaxed_bare_face": "each element's outermost atom lies at a depth of 0.0 Å for O, 0.6 Å for In and 0.7 Å for Ag", "hse06_gap_eV": 1.62, "r2scan_rvv10_gap_without_spin_orbit_coupling_eV": 0.7, "spin_orbit_coupling_included": true, "bare_ionisation_energy_eV": 6.28, "bare_electron_affinity_eV": 4.67}, "film": {"formula": "HfRu", "space_group": "Pm-3m", "lattice_lengths_A": [3.219, 3.219, 3.219], "face": "(100)", "cells_in_the_ending": 1, "outer_planes_before_relaxing": "Hf, Ru at 1.6 Å", "on_the_relaxed_bare_face": "each element's outermost atom lies at a depth of 0.0 Å for Hf and 1.4 Å for Ru", "note": "The lattice lengths are the unstrained crystal's, and the bare levels the strained film's.", "bare_work_function_eV": 4.25}, "fit": "2 cells of HfRu(100) on 1 of AgInO₂(01-12), with [010] along [2-1-10], in 21.6 Å² and 52 atoms; the film is strained by +2.2% and +1.7% in the plane and −0.7% along its normal", "values": {"electron_barrier_eV": -0.41, "hole_barrier_eV": 2.03, "work_of_separation_J_per_m2": 3.33, "shortest_distance_across_A": 1.95, "interface_dipole_eV": -0.0}, "standard_errors": {"electron_barrier_eV": 0.41, "hole_barrier_eV": 0.41, "interface_dipole_eV": 0.41}, "definitions": {"electron_barrier_eV": "The substrate's conduction edge less the Fermi level.", "hole_barrier_eV": "The Fermi level less the substrate's valence edge.", "work_of_separation_J_per_m2": "The energy to part the interface into two relaxed slabs, with the film still strained.", "shortest_distance_across_A": "The shortest distance between an atom of the substrate and one of the film.", "interface_dipole_eV": "How far joining raises the film's levels against the substrate's, from where a common vacuum level puts them.", "standard_errors": "Rough allowances for tied endings, a field in a slab, charge in r²SCAN's bands or a semimetal's gap on the k-mesh. They aren't statistical, and leave out the method's own error."}, "search": ["the learned potential PET-MAD, with D3's dispersion, relaxed 32 placings of 2 pairs of endings, and has a work of separation of 3.57 J/m² for this one", "AgInO₂ ends, before relaxing and in one cell of its face, in O, AgIn at 0.6 Å, O at 1.2 Å, O at 2.7 Å", "HfRu ends, before relaxing and in one cell of its face, in Hf, Ru at 1.6 Å"], "other_endings": ["in the same DFT with HfRu ending in Ru, Hf at 1.6 Å, which ranks 1.22 J/m² behind: electron barrier 0.11 eV, hole barrier 1.51 eV, dipole −0.68 eV and work of separation 2.21 J/m², with a bare work function of 4.10 eV for HfRu and Ru–O nearest across (its joined cell's furthest atom, of O, moved 0.47 Å; less sure, for charge in r²SCAN's own bands)"], "bonding": "shortest distance across 1.95 Å (Hf–O, the film's atom first); contacts within 1.17 times their covalent radii and 0.7 Å of both atoms' shortest: Hf–O 9.3 per nm² at 1.95–1.99 Å", "structure": {"cell_A": [[3.275, 0.0, 0.0], [0.0, 6.582, 0.0], [0.0, 0.0, 50.4]], "symbols": "O Ag In O O Ag In O O Ag In O O Ag In O O Ag In O O Ag In O O Ag In O O Ag In O O Ag In O Ru Hf Ru Hf Ru Hf Ru Hf Ru Hf Ru Hf Ru Hf Ru Hf", "substrate_atoms": 36, "positions_from_the_learned_potential_A": [[3.27, 2.05, 7.19], [0.0, 0.08, 7.88], [1.64, 3.17, 7.83], [3.28, 4.59, 8.29], [1.64, 2.88, 9.96], [1.64, 0.89, 10.55], [0.0, 4.2, 10.46], [1.64, 5.47, 11.08], [0.0, 3.68, 12.59], [0.0, 1.69, 13.19], [1.64, 4.98, 13.19], [0.0, 6.29, 13.78], [1.64, 4.49, 15.31], [1.64, 2.51, 15.9], [0.0, 5.8, 15.9], [1.64, 0.52, 16.5], [0.0, 5.31, 18.02], [0.0, 3.32, 18.62], [1.64, 0.03, 18.62], [0.0, 1.33, 19.22], [1.64, 6.12, 20.74], [1.64, 4.14, 21.34], [0.0, 0.85, 21.34], [1.64, 2.15, 21.93], [0.0, 0.36, 23.46], [0.0, 4.95, 24.05], [1.64, 1.66, 24.05], [0.0, 2.96, 24.65], [1.64, 1.15, 26.18], [1.63, 5.7, 26.55], [3.28, 2.46, 26.78], [1.64, 3.77, 27.29], [0.0, 2.1, 28.94], [3.26, 6.29, 28.73], [1.64, 3.44, 29.5], [0.02, 6.46, 30.92], [1.64, 3.06, 43.21], [0.01, 4.71, 41.92], [1.64, 3.06, 40.17], [0.01, 4.71, 38.66], [1.65, 3.07, 36.99], [0.01, 4.69, 35.39], [1.65, 3.07, 33.77], [0.02, 4.84, 32.05], [1.64, 6.35, 43.21], [0.01, 1.42, 41.92], [1.64, 6.35, 40.17], [0.01, 1.42, 38.66], [1.65, 6.35, 37.01], [0.01, 1.43, 35.44], [1.65, 6.36, 33.84], [0.01, 1.35, 32.21]], "relaxed_positions_A": [[3.27, 2.05, 7.19], [0.0, 0.08, 7.88], [1.64, 3.17, 7.83], [3.28, 4.59, 8.29], [1.64, 2.88, 9.96], [1.64, 0.89, 10.55], [0.0, 4.2, 10.46], [1.64, 5.47, 11.08], [0.0, 3.68, 12.59], [0.0, 1.69, 13.19], [1.64, 4.98, 13.19], [0.0, 6.29, 13.78], [1.64, 4.49, 15.31], [1.64, 2.51, 15.9], [0.0, 5.8, 15.9], [1.64, 0.52, 16.5], [0.0, 5.31, 18.02], [0.0, 3.32, 18.62], [1.64, 0.03, 18.62], [0.0, 1.33, 19.22], [1.64, 6.12, 20.74], [1.64, 4.14, 21.34], [0.0, 0.85, 21.34], [1.64, 2.15, 21.93], [0.0, 0.36, 23.46], [0.0, 4.95, 24.05], [1.64, 1.66, 24.05], [0.0, 2.96, 24.65], [1.64, 1.17, 26.18], [1.63, 5.7, 26.55], [3.27, 2.47, 26.79], [1.64, 3.78, 27.32], [-0.0, 2.1, 28.97], [3.26, 6.31, 28.72], [1.64, 3.42, 29.53], [0.02, 6.45, 30.91], [1.65, 3.02, 43.13], [0.02, 4.67, 41.84], [1.65, 3.03, 40.1], [0.01, 4.67, 38.58], [1.65, 3.03, 36.93], [0.01, 4.65, 35.36], [1.65, 3.02, 33.7], [0.02, 4.81, 32.04], [1.65, 6.31, 43.13], [0.02, 1.38, 41.84], [1.65, 6.32, 40.1], [0.01, 1.38, 38.58], [1.65, 6.31, 36.95], [0.01, 1.39, 35.4], [1.65, 6.29, 33.8], [0.01, 1.31, 32.21]], "largest_force_eV_per_A": 0.023}, "notes_on_the_results": {"known_limit": "Against measurements of liquid metals on crystals with a gap, this method's works of separation did worse than predicting no change. They are those of ideal, clean faces, and can be many times the measured ones, above all on diamond, SiC and nitrides. Our DFT code often warns that a k-mesh, which is shifted off Γ, lacks the crystal's symmetry. For 107 bulk crystals with that warning, the HSE06 gaps were within 0.1 eV of VASP's. Its effect on the slabs is untested. ", "warnings": ["The Fermi level has reached r²SCAN's own conduction band, whose carriers hold it back, so the barriers are less sure. The edges are read just behind the relaxed atoms.", "A negative barrier's size isn't reliable, since the edges were corrected after the charge had settled, and the k-mesh misses the band's extremum. It means that there is little or no barrier, and that the other is about the gap.", "The joined cell has rearranged, moving an atom of O in AgInO₂ by 2.0 Å, and another search could end elsewhere.", "The crystals have begun to react or mix, and the values include that. These atoms have lost at least half of their shortest bonds to their own crystal, and are bonded to the other: 1 O of AgInO₂ (from In to Hf)."]}, "run_times": ["structure search with the learned potential PET-MAD and D3 (52 atoms): 109 s on 16 vCPUs (AMD EPYC).", "r²SCAN+rVV10 potentials and edges of a bulk crystal in our DFT code (4 atoms): 7 s on 16 vCPUs (Intel Xeon).", "HSE06 band edges of a bulk crystal in our DFT code (4 atoms): 6 s on 16 vCPUs (AMD EPYC).", "r²SCAN+rVV10 relaxation of a slab in our DFT code, 5 runs (16 to 52 atoms): 102 to 699 s each on 16 vCPUs (Intel Xeon).", "r²SCAN+rVV10 single point of a slab in our DFT code, 5 runs (16 to 52 atoms): 34 to 263 s each on 16 vCPUs (Intel Xeon)."]}